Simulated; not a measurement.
{"film": "amorphous In–Ga–Zn oxide (In:Ga:Zn = 1:3:2)", "defect": "one added F", "series": "Added F atoms in amorphous In–Ga–Zn oxide (In:Ga:Zn = 1:3:2), from site to site", "method": "Plane-wave PAW DFT in our DFT code, at the one k-point (¼, ¼, ¼) and at the film's own fixed lattice. r²SCAN found the structures, with the middle of a smooth cutoff at 330 eV in the searches and then at 540 eV. HSE06, DD-PBE0 and HISS are single points at those structures, at 510 eV. DD-PBE0 has 1/ε∞ = 0.294 of exact exchange, by the film's calculated ε∞, and HISS is a double range-separated hybrid. An even number of electrons was relaxed without spin, and then tested for a lower magnetic state in r²SCAN, but not in the hybrids. \"HSE06, relaxed\" is no single point, but has each structure converged again in HSE06. At each charge DFT relaxed starting structures about the site. Where a first round of those gave a form of the wanted sort, with an even number of electrons, a learned potential proposed more. The lowest form of that sort was taken, which needn't be the lowest in the cell. Where hops were searched, it then settled, step by step, into any lower minimum that it reaches with its charge kept, either over less than 0.2 eV or, if that minimum is no hop away, by a way no higher than its lowest hop. The film wasn't annealed about it. Only the ion F⁻ was searched, between the film's atoms or in the place of an O that it pushes out. The first starts lay within about 3.5 Å of the chosen O, and were followed wherever they relaxed to. A hop moves the defect by over 1.5 Å, or changes which anions are bonded to each other. It keeps its charge all the way, and in r²SCAN has a barrier back of at least 0.15 eV. Ways on which the charge leaves for a band weren't aimed at, and don't count. A move of under 2.5 Å counts only if the ion both loses a metal and gains one. Changing places with an O was hardly searched. A hop may only cross the void that it's in, and leaving that can take several times as much, so the lowest doesn't show how mobile it is. A hop's barrier is r²SCAN's highest saddle over the start, with no zero-point energy or correction for images. Where it has several, those within 0.1 eV of that one were tested too, and some lower ones, as where its prefactor is large. Its rate adds the waiting time over any of them that lengthens the wait by a quarter or more in some method. An untested one may still be the slowest. A rate is along that one way, and counts no time in any minimum but the start. A hop's end may fall further. A single hop may be undone, so these aren't the activation energies of diffusion. Climbing-image nudged elastic bands (NEBs) ran towards the likeliest neighbouring minima. A saddle was sought at each hump, and any that converged was relaxed down both sides, until saddles, or NEBs with no hump, joined the two ends, or a few rounds had run. The lowest hops found are given, with each sort of end in turn. Rates are from harmonic transition-state theory with quantum modes and no thermal expansion, times Skodje and Truhlar's tunnelling factor for a parabolic barrier. A prefactor is one saddle's rate divided by exp(−barrier/kT), so it includes the zero-point energy, which the barrier leaves out. Every method's rate has r²SCAN's prefactor, in which any other mode within 15 cm⁻¹ of zero counts as 15. The modes are the whole cell's, at the lower cutoff. Structures and charges are r²SCAN's. A way that was still unjoined after a few rounds of NEBs was dropped, unless those put it under every joined hop, in which case more were run. In, Ga and Zn count as bonded to O, F or N within 2.65, 2.35 and 2.5 Å, and to Cl within 0.35 more. Two anions are bonded within 2.1 Å, or 2.3 with Cl. A metal's count of O leaves out an added O₂. Its bond to O is broken or made if it passes that length by 0.15 Å on both sides.", "film's_making": "The film is modelled by 8 cubic, periodic and stoichiometric cells of 168 atoms, with no surface and no hydrogen of their own. A learned potential cooled each from a melt, at 10 K/ps from 1,900 to 700 K, at no pressure. r²SCAN relaxed the cells to zero pressure, though a cube keeps a shear stress of about 1 GPa, and aged them: it put a vacancy (neutral, and +2) or a proton at each O, or a hydride beside each metal atom, relaxed, undid that and relaxed again, and kept any form that was over 0.04 eV lower with no O–O or metal–metal bond. A wider search can still find lower ones. A sputtered or ALD film isn't made so, and its structure may differ.", "known_errors": "At 14 sites of seven such defects in two compositions, r²SCAN's search was repeated with about twice the starts and paths. Two, of F and Cl in an O's place, found lower starts and hadn't ended. Of the others' 14 lowest barriers, eight stayed within 0.05 eV, and six fell, by 3 to 23%, so a lower hop is often missed. Converged again in cells four times as large, in r²SCAN at the lower cutoff, 13 barriers moved by 0.06 eV (root mean square; 4% of their mean), and one of them by about 20%. Another, which moves 26 atoms, didn't converge there. At the same structures, 94 r²SCAN barriers, none of them O₂'s, differed in VASP by 0.05 eV (root mean square; 4% of their mean), and the oxide ion's by 9%. Against the RPA at the same structures, 131 barriers of F, Cl, N₂ and the oxide ion differed by 8% in r²SCAN, 4% in HSE06, 5% in DD-PBE0 and 14% in HISS (root mean squares, over their mean of 1.3 eV). These defects' prefactors weren't tested, and nor was the harmonic approximation.", "lab_check": "We know of no measured barrier or rate that is surely this defect's, so these values are unchecked.", "cell": {"atoms": "In12 Ga36 Zn24 O96", "side_Å": 12.78, "film's_density_g/cm³": 5.48}, "site": "cell 3, site 119, an O that was chosen at random, apart from its cell's others", "charges": [{"charge": "−1", "start": {"it_is": "a fluoride ion", "its_anions": [{"atom": "F", "its_metals_(and_how_many_O_each_has)": "Zn at 1.97 Å (3 O), Zn at 2.03 Å (3 O), Zn at 2.15 Å (4 O)", "Bader_charge_e": -0.8}]}, "search": "21 relaxations at neighbouring places, 27 NEBs and 19 saddles, some of which may be the same", "hops": [{"hop": "F moves to another place", "its_move_Å": 2.22, "its_metals": {"kept": "Zn", "lost": "Zn2", "gained": "In"}, "saddles_on_the_way": 1, "film's_change": {"furthest_move": "F by 2.22 Å", "move_over_0.5_Å": "1 F, 3 O and 1 Zn", "bonds_broken": "1 In–O, 1 Ga–O and 2 Zn–O", "bonds_made": "1 In–O and 3 Zn–O"}, "saddle": {"its_unstable_mode_moves_most": "F", "its_anions": [{"atom": "F", "its_metals_(and_how_many_O_each_has)": "Zn at 1.96 Å (3 O), Zn at 2.47 Å (3 O)", "Bader_charge_e": -0.81}], "atoms_within_3.5_Å_of_the_moving_F_xyz": "F 0.00 0.00 0.00; Zn 1.65 -1.05 -0.15; Zn -0.58 -1.99 1.35; O -0.41 2.30 0.85; Zn -2.12 1.36 0.48; O -0.60 -1.34 -2.17; O 2.21 -0.01 1.49; Ga -2.15 -1.02 -1.28; Zn 0.54 1.33 2.35; O -2.19 -1.65 0.45; In 0.57 2.53 -1.04; O 0.69 -2.82 0.19; O -2.78 0.73 -1.22; O 2.60 2.04 -0.32; O 0.79 1.51 -2.90; Ga 0.15 -0.15 -3.37; O -2.74 0.34 2.06", "imaginary_wavenumber_cm⁻¹": 108}, "end": {"it_is": "a fluoride ion", "its_anions": [{"atom": "F", "its_metals_(and_how_many_O_each_has)": "Zn at 1.95 Å (3 O), In at 2.17 Å (5 O)", "Bader_charge_e": -0.8}]}, "end_over_the_start_eV": {"r²SCAN": 0.55, "HSE06": 0.52, "DD-PBE0": 0.53, "HISS": 0.57}, "barrier_eV": {"r²SCAN": 0.78, "HSE06": 0.73, "DD-PBE0": 0.74, "HISS": 0.79}, "barrier's_range_across_methods": {"eV": 0.06, "percent_of_their_mean": 8}, "zero-point_change_eV": -0.01, "rates": {"100 °C": {"prefactor_THz": 3.7, "log10_of_the_rate_per_second": {"r²SCAN": 2.0, "HSE06": 2.7, "DD-PBE0": 2.5, "HISS": 1.9}, "range_in_decades": 0.8}, "250 °C": {"prefactor_THz": 3.7, "log10_of_the_rate_per_second": {"r²SCAN": 5.0, "HSE06": 5.5, "DD-PBE0": 5.4, "HISS": 5.0}, "range_in_decades": 0.6}, "400 °C": {"prefactor_THz": 3.7, "log10_of_the_rate_per_second": {"r²SCAN": 6.7, "HSE06": 7.1, "DD-PBE0": 7.0, "HISS": 6.7}, "range_in_decades": 0.4}}}, {"hop": "F moves to another place", "its_move_Å": 3.75, "its_metals": {"kept": "Zn", "lost": "Zn2", "gained": "Ga2Zn"}, "saddles_on_the_way": 2, "film's_change": {"furthest_move": "F by 3.75 Å", "move_over_0.5_Å": "1 F, 4 O and 3 Zn", "bonds_broken": "2 Ga–O and 3 Zn–O", "bonds_made": "1 In–O and 3 Zn–O"}, "saddle": {"its_unstable_mode_moves_most": "F", "its_anions": [{"atom": "F", "its_metals_(and_how_many_O_each_has)": "In at 2.14 Å (5 O), Zn at 2.17 Å (4 O)", "Bader_charge_e": -0.82}], "atoms_within_3.5_Å_of_the_moving_F_xyz": "F 0.00 0.00 0.00; In -2.12 0.27 -0.01; Zn 1.97 -0.59 -0.69; O 1.69 -1.24 1.20; O 1.09 0.21 -2.33; O -1.30 1.44 -1.75; In -0.01 -2.41 1.20; O -1.53 1.49 1.66; Zn -0.79 -0.29 -2.58; Ga 0.11 2.27 1.58; O -1.90 -1.31 1.60; Ga 0.46 2.16 -1.79; O -2.17 -1.15 -1.51; O 0.59 2.92 -0.09; Ga 1.56 -0.33 2.78; O 1.77 1.59 2.18", "imaginary_wavenumber_cm⁻¹": 110}, "end": {"it_is": "a fluoride ion", "its_anions": [{"atom": "F", "its_metals_(and_how_many_O_each_has)": "Ga at 1.94 Å (4 O), Zn at 2.17 Å (3 O), Ga at 2.32 Å (4 O), Zn at 2.41 Å (4 O)", "Bader_charge_e": -0.81}]}, "end_over_the_start_eV": {"r²SCAN": 0.17, "HSE06": 0.11, "DD-PBE0": 0.08, "HISS": -0.04}, "barrier_eV": {"r²SCAN": 1.03, "HSE06": 0.99, "DD-PBE0": 0.96, "HISS": 0.86}, "barrier's_range_across_methods": {"eV": 0.18, "percent_of_their_mean": 19}, "zero-point_change_eV": 0.06, "rates": {"100 °C": {"prefactor_THz": 0.52, "log10_of_the_rate_per_second": {"r²SCAN": -2.2, "HSE06": -1.6, "DD-PBE0": -1.2, "HISS": 0.2}, "range_in_decades": 2.4}, "250 °C": {"prefactor_THz": 0.73, "log10_of_the_rate_per_second": {"r²SCAN": 1.9, "HSE06": 2.3, "DD-PBE0": 2.6, "HISS": 3.6}, "range_in_decades": 1.7}, "400 °C": {"prefactor_THz": 0.84, "log10_of_the_rate_per_second": {"r²SCAN": 4.2, "HSE06": 4.5, "DD-PBE0": 4.7, "HISS": 5.5}, "range_in_decades": 1.3}}}], "barriers_of_the_other_hops_that_were_found,_in_r²SCAN_at_the_lower_cutoff_eV": [1.4, 1.47, 2.09, 2.55], "notes": ["r²SCAN's search also met a minimum 0.31 eV under the start, with the defect 4.6 Å away and 6 of the atoms moved by over 0.5 Å.", "At the start, relaxing in HSE06 led to another structure, with a move of 0.6 Å, so that has no value."]}], "note_on_the_runs": "A run of rough relaxations has up to four, with the time of all and the steps of the longest.", "run_times": ["rough r²SCAN relaxations of a search, in our DFT code, 6 runs (169 atoms): 109 to 1,658 s each on 4 vCPUs (AMD EPYC, AMD EPYC 9755, Intel Xeon).", "rough r²SCAN bands, with their saddles and descents, in our DFT code, 27 runs (169 atoms): 270 to 4,790 s each on 4 vCPUs (AMD EPYC, AMD EPYC 9755, Intel Xeon).", "r²SCAN saddle search and single point, in our DFT code, 2 runs (169 atoms): 414 to 419 s each on 8 vCPUs (Intel Xeon).", "single points in HSE06, DD-PBE0, HISS, with the search for lower states, in our DFT code, 4 runs (169 atoms): 39 to 57 s each on one H100.", "HSE06 saddle search and single point, in our DFT code, 2 runs (169 atoms): 28 to 32 s each on one H100.", "r²SCAN relaxation and single point, in our DFT code, 2 runs (169 atoms): 205 to 446 s each on 8 vCPUs (AMD EPYC 9755, Intel Xeon).", "HSE06 relaxation and single point, in our DFT code, 2 runs (169 atoms): 22 to 24 s each on one H100.", "the whole cell's rough r²SCAN force constants, by finite differences, in our DFT code, 3 runs (169 atoms): 201 to 212 s each on one H100."]}